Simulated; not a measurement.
{"formula": "Rb2Li2TiSe4", "space_group": "P4_2/mcm", "property": "orbital make-up of the electronic states", "method": {"name": "r²SCAN+rVV10, with Löwdin's projections of the states", "program": "our DFT code", "known_error": "In our tests on 61 crystals, our DFT code and VASP agreed within 0.05 eV on a centre and 1 point on a share nine times in ten, but another choice of orbitals often changes a share by 10 to 60% of itself, and typically moves a centre by 0.1 eV, or by 0.3 for an early metal's d and 0.7 for a metal's p."}, "notes": ["Our DFT code projects the states on free atoms' orbitals, made orthogonal by Löwdin's method, and our own script averages over energy, so counts and shares are approximate.", "A shell's centre is the mean energy of the middle 80% of its filled states, over all its element's atoms, and its marks are the means around their 10% and 90% points. Its count includes its share of the bonds, so a formally empty shell has one too.", "Energies are from the valence-band top, and states are counted down to −17 eV. A shell may have gaps between its marks, so its centre is a mean and needn't be a level. Weight in a distant band can pull a mark far out, and the centre too.", "The shares of the highest filled and the lowest empty state are means over any states that are degenerate with them. Those within 0.3 eV can differ, since a flatter band nearby can outweigh that state.", "The rest of the states lies in shells that aren't named, such as most elements' outer s, or in no orbital, as between the atoms. Most metals' empty p shells aren't projected on, so their neighbours' counts and shares take in part of that weight.", "These states are calculated without spin–orbit coupling, which would split Rb 4p and Se 4p.", "The remaining notes are on the crystal's structure and ground state.", "The gap in r²SCAN+rVV10 is typically 20 to 30% too narrow, by our tests."], "values": {"filled_shells": {"Rb 4p": {"electrons_per_atom": 6.0, "centre_eV": -10.76, "lower_mark_eV": -11.0, "upper_mark_eV": -10.7}, "Ti 3d": {"electrons_per_atom": 2.7, "centre_eV": -1.91, "lower_mark_eV": null, "upper_mark_eV": -1.4}, "Se 4p": {"electrons_per_atom": 5.0, "centre_eV": -1.74, "lower_mark_eV": -2.7, "upper_mark_eV": -0.6}}, "shares_within_0.3_eV_of_the_valence_band_top_percent": {"Se 4p": 97, "Ti 3d": 1, "the rest": 2}, "shares_within_0.3_eV_of_the_conduction_band_bottom_percent": {"Ti 3d": 75, "Se 4p": 16, "the rest": 8}, "shares_of_the_highest_filled_state_percent": {"Se 4p": 98, "Ti 3d": 1, "the rest": 1}, "shares_of_the_lowest_empty_state_percent": {"Ti 3d": 79, "Se 4p": 12, "the rest": 9}}, "structure": {"cell": {"a": 6.097, "c": 13.425}, "sites": [["Rb", "4i", 0.264, 0.264, 0], ["Li", "4e", 0, 0.5, 0.25], ["Ti", "2b", 0, 0, 0.25], ["Se", "8o", 0.2275, 0.2275, 0.3509]], "relaxed_in": "r²SCAN+rVV10", "starting_structure": "a guess, made by putting other elements into another crystal's structure, and relaxing or resizing it with learned potentials"}, "ground_state": {"method": "r²SCAN+rVV10", "program": "our DFT code", "energy_above_hull_meV_per_atom": 0, "magnetic_order": "none"}, "notes_on_the_results": {"notes": ["Part of Ti 3d lies far down, among the s bands, which pull its lower mark down to −5.1 eV, so that isn't given as a value.", "The highest energy at which Rb 4p holds most of the states is −10.61 eV, and the next band begins 7.45 eV above that."]}, "run_times": {"this_property": ["Our DFT code, r²SCAN+rVV10 single point with density of states (18 atoms, 48 k-points, 405-point k-mesh for the density of states): 15 s on 16 vCPUs (AMD EPYC)."]}}